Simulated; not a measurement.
{"reaction": "Al(CH3)2Cl + H → Al(CH2)(CH3)Cl + H2", "what": "Abstraction in the gas: H takes H from C.", "about": "One reaction of two uncharged molecules in the gas. The first is a precursor for atomic layer or chemical vapour deposition, a fragment of one or the product of its earlier exchanges, and the other a co-reactant, etchant, by-product or radical that it may meet. Such reactions run where doses overlap, and are only analogues of those on a surface. The reaction was listed by rule, so the same pair may react faster in another way, and its molecules may never have been made. Each is taken as a monomer, though some, such as BH3 and many of Al's, dimerise. Formulas show which atoms are joined, and no multiple bonds.", "method": {"program": "PySCF 2.15.1, in Gaussian basis sets with density fitting. Elements beyond Kr have scalar-relativistic core potentials, and lighter ones no relativity.", "search": "The learned potential OrbMol-v2 searched each molecule's shapes, conformers and spins. It sought the path from random guesses with the bonds half made, and by drawing the free molecules together, and followed each saddle down on both sides. Isomers of one complex are taken to interconvert freely.", "structures": "The lowest few forms of each molecule and the lowest path's saddles were relaxed in ωB97X-D3(BJ), in def2-TZVP with def2-SVP on C and H. So were that path's intermediates, and the reactants' complex and the deepest one where the potential binds them by over 34 kJ/mol, in one whole spin. That functional also gave the harmonic vibrations (by finite differences), the dipoles, the Mayer bond orders and the Hirshfeld charges, whose free atoms are spherical, spin-restricted Hartree–Fock ones.", "energies": "Single points on those structures in def2-TZVPD, with no counterpoise correction. ωB97M-V is the main method, and each molecule has the spin that is lowest in it. Open shells are unrestricted, and so is a singlet saddle, pair's complex or molecule with a partly filled d shell, where ωB97X-D3(BJ) finds that lower. Those states were tested for stability only in that functional, from which the others start. The d⁰ molecules of Cr, Ru and Os were tested too, unless a doubt says otherwise, but are taken as open shells only where all four functionals prefer that by 8 kJ/mol or more, since exact exchange favours it. Other singlet molecules are restricted and untested. r²SCAN has no exact exchange, and usually puts barriers too low. Spin–orbit coupling is left out, but for the levels of free O, OH and halogen atoms, which are from separate first-order PBE0 runs in our DFT code.", "CCSD(T)": "On restricted Hartree–Fock orbitals with a frozen core, in def2-TZVPP, plus MP2's change on going to def2-QZVPP. It isn't extrapolated to a complete basis. Transition metals' outer s and p shells, and the d shells of Ga to Br and In to I, are correlated in these valence bases with no counterpoise correction, which overbinds their saddles and complexes (by up to 26 kJ/mol, or 39%, in a few tests in MP2).", "thermal_terms": "Ideal gases at 1 bar, of rigid rotors with unscaled harmonic vibrations, each in one conformer. The entropy of modes under about 100 cm⁻¹ is damped by Grimme's formula. All the methods share these terms.", "rates": "Transition-state theory from the free reactants over each saddle, with Eckart's tunnelling. That is in series with their meeting, as hard spheres 5 Å across, and with the products' parting, by detailed balance with such a meeting (or for a single product, with its falling apart at kT/h). They're forward rates, in the limit of high pressure, with any complex in a steady state. An error of 10 kJ/mol changes one eightfold at 300 °C. The shared entropies' error can be tenfold too, and isn't in the spread."}, "known_errors": ["Against measurements on small molecules, ωB97M-V missed three of our five marks. Its reaction enthalpies are off by 7 kJ/mol on average (8%) in 27 cases with no transition metal, which passed, and by 20 (24%) in 14 with one, which missed. Its 16 rates of abstraction are off threefold on average, which passed. Its 12 other rates are off twentyfold, and their changes between like cases by 106%, which missed. The worst are its only two of transition metals: Ti(NMe2)4 with NH3 is ten million times too slow, for no known reason, and Fe(CO)4 with H2, which changes spin, 20,000 times too fast. Its 20 activation energies are off by 7 kJ/mol (42%), which missed. In that order CCSD(T), which lacks that Ti case, is off by 6%, 16%, elevenfold, eightfold and 21%. Four more cases have no calculated rate. Nearly all the rates are of silanes and germanes, and none is of Mo, W, Ru, Rh or Ir, nor of an exchange between centres, a silylation, an addition to an oxo or a transfer of O.", "In 47 random cases with a rate, most of them small, a separate search from other random starts gave one over ten times higher in 1 (2%), by 300,000 times, and over ten times lower in 2.", "DFT refines only the potential's lowest saddle for a stage, unless that fails. "], "molecules": {"Al(CH3)2Cl": {"spin": "singlet", "reacting_bonds": ["C–H 1.10 Å, order 0.93"], "charges_e": ["Al +0.58", "C -0.31"], "dipole_D": 2.18, "symmetry_number": 2}, "H": {"spin": "doublet", "dipole_D": 0.0, "symmetry_number": 1}, "Al(CH2)(CH3)Cl": {"spin": "doublet", "charges_e": ["Al +0.55"], "dipole_D": 2.24, "symmetry_number": 1}, "H2": {"spin": "singlet", "reacting_bonds": ["H–H 0.76 Å, order 1.00"], "dipole_D": 0.0, "symmetry_number": 2}}, "reaction_enthalpy_at_298_K_kJ_mol": {"ωB97M-V": -17.3, "PW6B95-D3(BJ)": -18.7, "PBE0-D3(BJ)": -12.9, "r²SCAN-D4": -31.8, "CCSD(T)": -23.8, "range": "18.9 kJ/mol, 90% of their mean size", "signs": "agree"}, "of_which_zero_point_kJ_mol": -6.1, "reaction_entropy_at_298_K_J_mol_K": 15.4, "ωB97M-V_reaction_free_energy_at_1_bar_kJ_mol": {"100 °C": -23.4, "200 °C": -25.7, "300 °C": -28.1, "400 °C": -30.7}, "paths": [{"whole_spin": "doublet", "tries": 312, "path": "The lowest found. A lower one may exist.", "stages": [{"saddle_between": "the reactants' complex and the products' complex, by descents in DFT", "imaginary_mode_cm-1": "1470i", "enthalpy_over_the_free_reactants_at_298_K_kJ_mol": {"ωB97M-V": 32.1, "PW6B95-D3(BJ)": 22.9, "PBE0-D3(BJ)": 19.2, "r²SCAN-D4": 2.8, "CCSD(T)": 31.5, "range": "29.3 kJ/mol, 135% of their mean size", "signs": "agree"}, "of_which_zero_point_kJ_mol": -5.2, "entropy_at_298_K_J_mol_K": -90.4, "parting": ["C–H 1.34 Å, order 0.48"], "forming": ["H–H 0.96 Å, order 0.47"], "charge_on_the_first_reactants_atoms_e": 0.02, "spin_on_them": 0.57, "structure_Å": "Al 0.00 0.00 0.00; C 1.84 0.47 0.37; H 2.36 -0.36 0.88; H 1.89 1.34 1.05; H 2.41 0.72 -0.54; C -0.81 -0.10 -1.75; H -1.90 -0.08 -1.83; H -0.57 -1.36 -2.12; H -0.34 0.45 -2.58; Cl -1.22 -0.54 1.63; H -0.46 -2.23 -2.51"}], "lowest_complexes_found": [{"what": "the reactants' complex", "enthalpy_over_the_free_reactants_at_298_K_kJ_mol": {"ωB97M-V": -30.9, "PW6B95-D3(BJ)": -38.1, "PBE0-D3(BJ)": -33.8, "r²SCAN-D4": -50.7, "range": "19.8 kJ/mol, 52% of their mean size", "signs": "agree"}, "entropy_at_298_K_J_mol_K": -81.3, "parting": ["C–H 1.09 Å, order 0.95"], "forming": ["H–H 2.97 Å, order 0.00"], "other_bonds_between_the_two": ["Al–H 1.59 Å, order 0.94"], "charge_on_the_first_reactants_atoms_e": 0.17, "spin_on_them": 0.97}]}], "rates": {"°C": [100, 200, 300, 400], "log10_rate_constant_cm3_per_molecule_and_s": {"ωB97M-V": [-15.0, -14.1, -13.4, -13.0], "PW6B95-D3(BJ)": [-13.7, -13.1, -12.6, -12.3], "PBE0-D3(BJ)": [-13.2, -12.7, -12.3, -12.0], "r²SCAN-D4": [-11.1, -11.0, -10.9, -10.8], "CCSD(T)": [-14.9, -14.0, -13.4, -12.9], "range": [3.9, 3.1, 2.5, 2.2]}, "ωB97M-V_log10_chance_per_collision": [-6.3, -5.5, -4.9, -4.4], "ωB97M-V_limited_at_300_°C_by": "a saddle", "ωB97M-V_tunnelling_factor_at_the_highest_saddle": [4.6, 2.5, 1.9, 1.6]}, "run_times": ["search over shapes, conformers and spins, with the learned potential OrbMol-v2, 3 runs (2 to 10 atoms): 12 to 28 s each on 4 vCPUs (AMD EPYC, Intel Xeon).", "ωB97X-D3(BJ) relaxations and vibrations, and single points in four functionals, in PySCF, 4 runs (1 to 10 atoms): 3 to 287 s each on 4 vCPUs (AMD EPYC).", "search for a reaction's path, with the learned potential OrbMol-v2, 2 runs (11 atoms): 204 to 283 s each on 16 vCPUs (AMD EPYC).", "ωB97X-D3(BJ) saddle search and vibrations, and single points in four functionals, in PySCF (11 atoms): 952 s on 4 vCPUs (AMD EPYC).", "ωB97X-D3(BJ) relaxation of a complex, its vibrations, and single points in four functionals, in PySCF (11 atoms): 399 s on 4 vCPUs (AMD EPYC).", "CCSD(T) in a triple-zeta basis, and MP2 in that and a quadruple-zeta one, in PySCF, 3 runs (9 to 11 atoms): 167 to 1,184 s each on 8 vCPUs (AMD EPYC).", "CCSD(T) in a triple-zeta basis, and MP2 in that and a quadruple-zeta one, in PySCF, 2 runs (1 to 2 atoms): 2 to 4 s each on 4 vCPUs (AMD EPYC)."]}